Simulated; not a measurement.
{"reaction": "Ni(tmeda)Cl2 + SiH(CH3)3 → NiH(tmeda)Cl + SiCl(CH3)3", "what": "Exchange of ligands in the gas: Cl on Ni changes places with H on the Si of SiH(CH3)3.", "abbreviations": {"tmeda": "tetramethylethylenediamine, C6H16N2"}, "about": "One reaction of two uncharged molecules in the gas. The first is a precursor for atomic layer or chemical vapour deposition, a fragment of one or the product of its earlier exchanges, and the other a co-reactant, etchant, by-product or radical that it may meet. Such reactions run where doses overlap, and are only analogues of those on a surface. The reaction was listed by rule, so the same pair may react faster in another way, and its molecules may never have been made. Each is taken as a monomer, though some, such as BH3 and many of Al's, dimerise. Formulas show which atoms are joined, and no multiple bonds.", "method": {"program": "PySCF 2.15.1, in Gaussian basis sets with density fitting. Elements beyond Kr have scalar-relativistic core potentials, and lighter ones no relativity.", "search": "The learned potential OrbMol-v2 searched each molecule's shapes, conformers and spins. It sought the path from random guesses with the bonds half made, and by drawing the free molecules together, and followed each saddle down on both sides. Isomers of one complex are taken to interconvert freely.", "structures": "The lowest few forms of each molecule and the lowest path's saddles were relaxed in ωB97X-D3(BJ), in def2-TZVP with def2-SVP on C and H. So were that path's intermediates, and the reactants' complex and the deepest one where the potential binds them by over 34 kJ/mol, in one whole spin. That functional also gave the harmonic vibrations (by finite differences), the dipoles, the Mayer bond orders and the Hirshfeld charges, whose free atoms are spherical, spin-restricted Hartree–Fock ones.", "energies": "Single points on those structures in def2-TZVPD, with no counterpoise correction. ωB97M-V is the main method, and each molecule has the spin that is lowest in it. Open shells are unrestricted, and so is a singlet saddle, pair's complex or molecule with a partly filled d shell, where ωB97X-D3(BJ) finds that lower. Those states were tested for stability only in that functional, from which the others start. The d⁰ molecules of Cr, Ru and Os were tested too, unless a doubt says otherwise, but are taken as open shells only where all four functionals prefer that by 8 kJ/mol or more, since exact exchange favours it. Other singlet molecules are restricted and untested. r²SCAN has no exact exchange, and usually puts barriers too low. Spin–orbit coupling is left out, but for the levels of free O, OH and halogen atoms, which are from separate first-order PBE0 runs in our DFT code.", "thermal_terms": "Ideal gases at 1 bar, of rigid rotors with unscaled harmonic vibrations, each in one conformer. The entropy of modes under about 100 cm⁻¹ is damped by Grimme's formula. All the methods share these terms.", "rates": "Transition-state theory from the free reactants over each saddle, with Eckart's tunnelling. That is in series with their meeting, as hard spheres 5 Å across, and with the products' parting, by detailed balance with such a meeting (or for a single product, with its falling apart at kT/h). They're forward rates, in the limit of high pressure, with any complex in a steady state. An error of 10 kJ/mol changes one eightfold at 300 °C. The shared entropies' error can be tenfold too, and isn't in the spread."}, "known_errors": ["Against measurements on small molecules, ωB97M-V missed three of our five marks. Its reaction enthalpies are off by 7 kJ/mol on average (8%) in 27 cases with no transition metal, which passed, and by 20 (24%) in 14 with one, which missed. Its 16 rates of abstraction are off threefold on average, which passed. Its 12 other rates are off twentyfold, and their changes between like cases by 106%, which missed. The worst are its only two of transition metals: Ti(NMe2)4 with NH3 is ten million times too slow, for no known reason, and Fe(CO)4 with H2, which changes spin, 20,000 times too fast. Its 20 activation energies are off by 7 kJ/mol (42%), which missed. In that order CCSD(T), which lacks that Ti case, is off by 6%, 16%, elevenfold, eightfold and 21%. Four more cases have no calculated rate. Nearly all the rates are of silanes and germanes, and none is of Mo, W, Ru, Rh or Ir, nor of an exchange between centres, a silylation, an addition to an oxo or a transfer of O.", "In 47 random cases with a rate, most of them small, a separate search from other random starts gave one over ten times higher in 1 (2%), by 300,000 times, and over ten times lower in 2.", "DFT refines only the potential's lowest saddle for a stage, unless that fails. "], "molecules": {"Ni(tmeda)Cl2": {"spin": "triplet", "reacting_bonds": ["Ni–Cl 2.21 Å, order 0.83"], "charges_e": ["Ni +0.28"], "dipole_D": 8.09, "symmetry_number": 2}, "SiH(CH3)3": {"spin": "singlet", "reacting_bonds": ["Si–H 1.49 Å, order 0.94"], "charges_e": ["Si +0.36"], "dipole_D": 0.64, "symmetry_number": 3}, "NiH(tmeda)Cl": {"spin": "triplet", "other_spins_over_it_kJ_mol": {"singlet": {"ωB97M-V": 5.5, "PW6B95-D3(BJ)": 1.2, "PBE0-D3(BJ)": 8.5, "r²SCAN-D4": -13.3}}, "reacting_bonds": ["Ni–H 1.56 Å, order 0.90"], "charges_e": ["Ni +0.18"], "dipole_D": 7.26, "symmetry_number": 1}, "SiCl(CH3)3": {"spin": "singlet", "reacting_bonds": ["Si–Cl 2.08 Å, order 1.09"], "charges_e": ["Si +0.39"], "dipole_D": 2.32, "symmetry_number": 3}}, "reaction_enthalpy_at_298_K_kJ_mol": {"ωB97M-V": 52.6, "PW6B95-D3(BJ)": 57.9, "PBE0-D3(BJ)": 54.6, "r²SCAN-D4": 51.1, "range": "6.8 kJ/mol, 13% of their mean size", "signs": "agree"}, "of_which_zero_point_kJ_mol": -4.4, "reaction_entropy_at_298_K_J_mol_K": 8.1, "ωB97M-V_reaction_free_energy_at_1_bar_kJ_mol": {"100 °C": 49.4, "200 °C": 48.3, "300 °C": 47.2, "400 °C": 45.9}, "paths": [{"whole_spin": "triplet", "tries": 176, "path": "The lowest found. A lower one may exist.", "stages": [{"saddle_between": "the reactants' complex and the products' complex, by descents on the potential, whose saddle is like this one", "imaginary_mode_cm-1": "105i", "enthalpy_over_the_free_reactants_at_298_K_kJ_mol": {"ωB97M-V": 81.1, "PW6B95-D3(BJ)": 75.2, "PBE0-D3(BJ)": 77.4, "r²SCAN-D4": 72.3, "range": "8.8 kJ/mol, 12% of their mean size", "signs": "agree"}, "of_which_zero_point_kJ_mol": 3.8, "entropy_at_298_K_J_mol_K": -191.9, "parting": ["Ni–Cl 2.41 Å, order 0.43", "Si–H 1.68 Å, order 0.48"], "forming": ["Ni–H 1.64 Å, order 0.44", "Si–Cl 2.37 Å, order 0.64"], "other_bonds_between_the_two": ["Ni–Si 2.81 Å, order 0.21"], "charge_on_the_first_reactants_atoms_e": 0.09, "spin_on_them": 1.89, "structure_Å": "Ni 0.00 0.00 0.00; C 1.50 2.36 -1.12; H 2.45 2.87 -1.39; H 0.98 2.06 -2.04; H 0.86 3.07 -0.59; N 1.76 1.21 -0.25; C 2.35 1.67 1.01; H 3.30 2.22 0.82; H 2.54 0.81 1.66; H 1.65 2.34 1.51; C 2.65 0.22 -0.90; H 2.89 -0.53 -0.13; H 3.59 0.69 -1.23; C 1.96 -0.44 -2.08; H 2.63 -1.19 -2.54; H 1.74 0.31 -2.86; N 0.68 -1.07 -1.68; C 0.89 -2.46 -1.25; H -0.05 -2.85 -0.83; H 1.21 -3.08 -2.10; H 1.64 -2.49 -0.45; C -0.29 -1.04 -2.79; H -0.50 0.00 -3.06; H 0.11 -1.58 -3.67; H -1.22 -1.51 -2.46; Cl -2.23 -0.91 0.04; Cl 0.80 -1.09 1.81; C -2.50 2.57 -1.73; H -3.34 3.28 -1.64; H -2.69 1.95 -2.63; H -1.57 3.12 -1.89; Si -2.40 1.44 -0.21; H -0.89 1.08 -0.86; C -1.66 2.24 1.32; H -1.30 1.47 2.03; H -2.42 2.84 1.85; H -0.81 2.89 1.07; C -4.24 1.23 0.18; H -4.70 2.23 0.27; H -4.40 0.68 1.12; H -4.77 0.69 -0.63"}], "lowest_complexes_found": [{"what": "the reactants' complex", "enthalpy_over_the_free_reactants_at_298_K_kJ_mol": {"ωB97M-V": -28.5, "PW6B95-D3(BJ)": -31.8, "PBE0-D3(BJ)": -28.3, "r²SCAN-D4": -26.8, "range": "5.0 kJ/mol, 17% of their mean size", "signs": "agree"}, "entropy_at_298_K_J_mol_K": -169.4, "parting": ["Ni–Cl 2.27 Å, order 0.74", "Si–H 1.51 Å, order 0.73"], "forming": ["Ni–H 1.91 Å, order 0.19", "Si–Cl 3.55 Å, order 0.02"], "other_bonds_between_the_two": ["Ni–Si 3.10 Å, order 0.12"], "charge_on_the_first_reactants_atoms_e": -0.01, "spin_on_them": 1.94}]}], "rates": {"°C": [100, 200, 300, 400], "log10_rate_constant_cm3_per_molecule_and_s": {"ωB97M-V": [-27.9, -25.4, -23.7, -22.5], "PW6B95-D3(BJ)": [-27.0, -24.7, -23.2, -22.1], "PBE0-D3(BJ)": [-27.4, -25.0, -23.4, -22.3], "r²SCAN-D4": [-26.6, -24.4, -22.9, -21.9], "range": [1.3, 1.0, 0.8, 0.6]}, "ωB97M-V_log10_chance_per_collision": [-18.3, -15.9, -14.3, -13.1], "ωB97M-V_limited_at_300_°C_by": "a saddle", "ωB97M-V_tunnelling_factor_at_the_highest_saddle": [1.0, 1.0, 1.0, 1.0]}, "doubts": ["Some of these results are doubtful; see the notes after them."], "notes_on_the_results": {"doubts": ["NiH(tmeda)Cl is lower as a singlet in r²SCAN-D4 (13 kJ/mol), but every method's values are for the triplet."]}, "run_times": ["search over shapes, conformers and spins, with the learned potential OrbMol-v2, 2 runs (27 atoms): 116 to 150 s each on 16 vCPUs (AMD EPYC).", "ωB97X-D3(BJ) relaxations and vibrations, and single points in four functionals, in PySCF, 2 runs (27 atoms): 5,144 to 5,583 s each on 16 vCPUs (AMD EPYC, Intel Xeon).", "search over shapes, conformers and spins, with the learned potential OrbMol-v2, 2 runs (14 atoms): 17 to 29 s each on 4 vCPUs (AMD EPYC, Intel Xeon).", "ωB97X-D3(BJ) relaxations and vibrations, and single points in four functionals, in PySCF (14 atoms): 213 s on 4 vCPUs (AMD EPYC).", "ωB97X-D3(BJ) relaxations and vibrations, and single points in four functionals, in PySCF (14 atoms): 279 s on 8 vCPUs (Intel Xeon).", "search for a reaction's path, with the learned potential OrbMol-v2, 2 runs (41 atoms): 3,983 to 4,939 s each on 16 vCPUs (AMD EPYC).", "ωB97X-D3(BJ) saddle search and vibrations, and single points in four functionals, in PySCF (41 atoms): 14,655 s on 32 vCPUs (AMD EPYC).", "ωB97X-D3(BJ) relaxation of a complex, its vibrations, and single points in four functionals, in PySCF (41 atoms): 20,571 s on 32 vCPUs (AMD EPYC)."]}